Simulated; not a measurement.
{"property": "nucleation of a metal on a surface: a small cluster, flat against heaped", "metal": "Ag", "atoms": 5, "substrate": "TiN(111), with a full layer of NH in the places of the next N", "series": ["Ag clusters on TiN(111), with a full layer of NH in the places of the next N, by the number of atoms", "Clusters of 5 atoms on TiN(111), with a full layer of NH in the places of the next N, by the metal", "Clusters of 5 Ag atoms, by the substrate"], "slab": "The slab was cut from the bulk crystal, with 7 atomic layers, of which 4 are Ti. The lowest 3 are held at the bulk's places. A held layer of O covers its back. Its cell has 120 atoms. The full, ordered layer is an idealised ending.", "method": "Plane-wave PAW DFT, with a dipole correction, a 3×3 k-mesh and 0.15 eV of Gaussian smearing, from which the energies are extrapolated to none. r²SCAN+rVV10 (cutoff 570 eV) chose the structures. RPBE (510 eV) and PBEsol (510 eV) relaxed those again wherever they give a value, with no wider search. All are on r²SCAN+rVV10's lattice. In the DFT code each final energy had a search for lower electronic states with collinear spins, which doesn't try every magnetic order. There is no spin–orbit, zero-point or thermal term, and no vibrations were calculated. The free atom is in each method's lowest state, which needn't be the real atom's.", "search": "The learned potentials PET-MAD-S v1.6.0 and PET-OMat-S v1.0.0 (with D3) and a third one relaxed 470 random, grown and altered starts, and any that split or came within 4.3 Å of its periodic image was dropped. r²SCAN+rVV10 at 450 eV on a 2×2 k-mesh shifted off Γ began to relax 21 of their low structures, and went on with 8, of which 4 had the full settings. A potential also chose some of the relaxations' steps, but every structure here ends on DFT's own forces (at most 0.06 eV/Å, or 0.08 in the other relaxed methods).", "definitions": "A cluster is heaped if an atom sits on top of others, or stands over 1.2 Å above one and clearly further from the slab, so an upright one counts. Any other is called flat, and can be tilted, puckered or even three-dimensional. Either may be a saddle. One under which a bond of the slab has parted counts apart, as reacted. Reactions, alloying and defects weren't searched for. But for their difference, the energies are of the lower of flat and heaped, and a positive binding is a gain.", "known_errors": "This method missed our own marks against measurements. In r²SCAN+rVV10, dimers' binding on metals had a median error of 47% (0.09 eV; always guessing the measured median gives 34%), too strong in 6 of 14, with the right sign in 10 of 11 changes over 0.1 eV. Lone atoms' binding, nearly all on metals, had a median error of 26% (0.53 eV; always guessing the measured median gives 15%), too strong in 21 of 26, with the right sign in 48 of 62 changes over 0.1 eV. Whether the flat cluster of six is the lower gave the observed wetting in 50 of 59 pairs, and wrongly said 'wets' in 9 and 'does not wet' in 0, while guessing that metals alone are wetted gets 50. No nitride, silica or passivated face was among these. A search of twice the effort from another seed, on 25 random pairs of this sort, ended over 0.1 eV lower for 8 of 129 structures and as much higher for 1 (by at most 1.2 eV, or 11% of that one's binding against free atoms). It found 6 forms that the first hadn't, and missed 3. With a denser mesh (and a metal one layer thicker) or a wider sheet, the binding per atom of 12 clusters of four against free atoms moved by at most 0.09 eV (2%). Heaped less flat moved by at most 0.11 eV (10% of its mean size), but for one case whose new search missed the lowest heap, by 2.0 eV.", "doubts": ["Some of these results are doubtful; see the notes after them."], "energies_eV": {"heaped less flat, for the whole cluster (positive if flat is lower)": {"r²SCAN+rVV10": 0.04, "RPBE": 0.51, "PBEsol": -0.16}, "binding per atom, against lone adatoms": {"r²SCAN+rVV10": 1.06, "RPBE": 0.8, "PBEsol": 1.01}, "binding of the last atom, against a lone adatom": {"r²SCAN+rVV10": 1.41, "RPBE": 1.16, "PBEsol": 1.35}, "energy per atom over the bulk metal": {"r²SCAN+rVV10": 1.43, "RPBE": 0.89, "PBEsol": 1.37}, "binding per atom, against free atoms": {"r²SCAN+rVV10": 1.74, "RPBE": 1.13, "PBEsol": 1.72}, "binding against two clusters, of 3 and 2 atoms": {"r²SCAN+rVV10": 1.29, "RPBE": 1.15, "PBEsol": 1.18}}, "agreement_on_the_sign": {"heaped less flat, for the whole cluster (positive if flat is lower)": "the methods disagree", "binding per atom, against lone adatoms": "all 3 methods agree"}, "structures_in_r²SCAN+rVV10": {"surface_cell_ang": [[10.35, 0.0], [-5.17, 8.96]], "flat": {"shape": "planar", "raised_atoms": 0, "distances_between_neighbours_ang": [2.64, 2.64, 2.68, 2.73, 2.73, 2.75, 2.75], "each_atom's_nearest_in_the_slab_ang": ["H 2.58, H 2.64, H 2.73", "H 2.65, H 2.74, H 2.74", "H 2.58, H 2.64, H 2.73", "H 2.56, H 2.57, H 2.94", "H 2.56, H 2.57, H 2.94"], "heights_over_the_clean_slab's_highest_atom_but_H_ang": [3.06, 3.1, 3.06, 3.07, 3.07], "largest_move_of_a_slab_atom_but_H_ang": 0.03, "bader_charge_e": -0.26, "atoms'_Hirshfeld_moments_muB": [0.0, 0.0, 0.0, 0.0, 0.0], "moment_of_the_cell_muB": 0.0, "work_function_eV": 4.25, "binding_within_the_cluster_lifted_off_and_frozen_eV": 6.95, "binding_of_that_frozen_cluster_to_the_slab_eV": 1.75, "distance_to_its_periodic_image_ang": 5.7, "atoms_from_its_middle_ang": ["Ag -0.44 1.92 -0.01", "Ag -0.48 -0.83 0.02", "Ag 1.88 0.58 -0.01", "Ag 1.81 -2.15 0.00", "Ag -2.77 0.49 0.00"], "nearest_slab_atoms_ang": ["H -2.27 -0.95 -2.05", "H 0.31 -2.44 -2.05", "H 2.80 -0.98 -2.05", "H -2.25 1.94 -2.05", "H 0.32 0.56 -2.07", "H 2.77 1.99 -2.05", "H 0.33 3.40 -2.05", "H 2.86 -3.97 -2.05", "H -4.87 0.50 -2.05"]}, "heaped": {"shape": "planar", "raised_atoms": 3, "distances_between_neighbours_ang": [2.6, 2.6, 2.67, 2.67, 2.71, 2.72], "each_atom's_nearest_in_the_slab_ang": ["H 2.31, H 2.34, N 2.41, H 2.44, N 2.47, N 2.69", "H 2.94, H 3.08", "H 2.32, N 2.35, H 2.36, N 2.41, H 2.41, N 2.64", "H 3.79", "H 3.97"], "heights_over_the_clean_slab's_highest_atom_but_H_ang": [1.85, 3.46, 1.76, 4.27, 4.42], "largest_move_of_a_slab_atom_but_H_ang": 0.07, "bader_charge_e": 0.44, "atoms'_Hirshfeld_moments_muB": [0.0, 0.0, 0.0, 0.0, 0.0], "moment_of_the_cell_muB": 0.0, "work_function_eV": 2.95, "binding_within_the_cluster_lifted_off_and_frozen_eV": 6.45, "binding_of_that_frozen_cluster_to_the_slab_eV": 2.21, "distance_to_its_periodic_image_ang": 6.1, "atoms_from_its_middle_ang": ["Ag 2.05 0.74 -1.31", "Ag -0.01 -0.01 0.31", "Ag -2.06 -0.50 -1.39", "Ag -2.30 -1.13 1.12", "Ag 2.31 0.90 1.27"], "nearest_slab_atoms_ang": ["H 1.26 -1.23 -2.22", "H -0.76 1.21 -2.26", "H 1.30 2.76 -2.22", "N -1.13 0.79 -3.12", "H -4.24 -0.87 -2.21", "N -3.74 -0.73 -3.10", "N 1.43 -0.75 -3.10", "H -1.00 -2.52 -2.17", "H 4.35 0.80 -2.13", "N 1.43 2.29 -3.11", "N -1.12 -2.23 -3.14", "N 4.05 0.77 -3.11", "Ti 2.30 0.78 -4.16", "Ti -2.88 0.78 -4.17", "H -3.73 2.31 -2.11", "Ti -0.28 -0.72 -4.22", "Ti -2.85 -2.22 -4.21"]}}, "lone_adatom": {"binding_against_the_free_atom_eV": {"r²SCAN+rVV10": 0.68, "RPBE": 0.33, "PBEsol": 0.71}, "in_r²SCAN+rVV10": {"each_atom's_nearest_in_the_slab_ang": ["H 2.35, H 2.35, H 2.37"], "heights_over_the_clean_slab's_highest_atom_but_H_ang": [2.8], "largest_move_of_a_slab_atom_but_H_ang": 0.04, "bader_charge_e": -0.28, "atoms'_Hirshfeld_moments_muB": [0.0], "moment_of_the_cell_muB": 0.0, "work_function_eV": 3.9}}, "free_atom's_unpaired_electrons": {"r²SCAN+rVV10": 1.0, "RPBE": 1.0, "PBEsol": 1.0}, "bulk_metal_cohesive_energy_eV": {"r²SCAN+rVV10": 3.17, "RPBE": 2.02, "PBEsol": 3.09}, "clean_slab_in_r²SCAN+rVV10": {"work_function_eV": 2.51}, "other_runs": "Those of the lone adatom, the clean slab and the other references are in this pair's record of two atoms, and each smaller cluster's in its own.", "notes_on_the_results": {"doubts": ["The lone adatom is only metastable. A separate search found one that stretches or opens a bond of the surface, and is more strongly bound by 0.70 eV in r²SCAN+rVV10 (51% of its binding) and 0.22 eV in RPBE (40% of its binding).", "With 4 and 5 Ag a learned potential gave a lower structure that came too near its periodic image, such as an endless chain, so a larger cell may hold a lower and longer shape."]}, "run_times": ["relaxations with a learned potential, and not DFT, 5 runs (125 atoms): 1 to 14 s each on one shared H100.", "search for a cluster's structures on the learned potential PET-MAD-S v1.6.0 (125 atoms): 577 s on 8 vCPUs (AMD EPYC).", "search for a cluster's structures on the learned potential PET-OMat-S v1.0.0 (125 atoms): 651 s on 8 vCPUs (AMD EPYC).", "r²SCAN+rVV10 points of a first look at a cluster, in the DFT code, 9 runs (125 atoms): 109 to 202 s each on 8 vCPUs (AMD EPYC 9755, Intel Xeon).", "r²SCAN+rVV10 points of a first look at a cluster (first steps chosen on PET-OMat-S v1.0.0, corrected to them), in the DFT code, 7 runs (125 atoms): 134 to 458 s each on 8 vCPUs (AMD EPYC 9755, Intel Xeon).", "r²SCAN+rVV10 points of a first look at a cluster (first steps chosen on PET-MAD-S v1.6.0, corrected to them), in the DFT code, 5 runs (125 atoms): 132 to 780 s each on 8 vCPUs (AMD EPYC 9755, Intel Xeon).", "r²SCAN+rVV10 points that relax a cluster (first steps chosen on PET-OMat-S v1.0.0, corrected to them), in the DFT code (125 atoms): 282 s on 8 vCPUs (AMD EPYC 9755).", "r²SCAN+rVV10 points that relax a cluster, with the search for lower states, in the DFT code, 2 runs (125 atoms): 914 to 1,013 s each on 32 vCPUs (AMD EPYC 9755).", "r²SCAN+rVV10 points that relax a cluster, with the search for lower states (first steps chosen on PET-OMat-S v1.0.0, corrected to them), in the DFT code, 2 runs (125 atoms): 536 to 1,210 s each on 32 vCPUs (AMD EPYC, AMD EPYC 9755).", "RPBE points that relax a cluster, with the search for lower states, in the DFT code, 2 runs (125 atoms): 525 to 683 s each on 32 vCPUs (AMD EPYC 9755, Intel Xeon).", "PBEsol points that relax a cluster, with the search for lower states, in the DFT code, 2 runs (125 atoms): 362 to 1,891 s each on 32 vCPUs (Intel Xeon).", "r²SCAN+rVV10 single points of a cluster lifted off its slab, with the search for lower states, in the DFT code, 2 runs (5 atoms): 116 to 313 s each on 8 vCPUs (AMD EPYC, AMD EPYC 9755)."]}